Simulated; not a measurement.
{"property": "how strain changes a point defect's energies", "host": "monoclinic ZrO2", "formula": "ZrO2", "defect": "Nb on a site of Zr paired with Y on a site of Zr", "symbol": "Nb_Zr–Y_Zr", "method": "Plane-wave PAW DFT, in a supercell of 144 sites with one k-point away from Γ, Gaussian smearing of 0.01 eV and no symmetry, at 0 K and without vibrations, dispersion or spin–orbit coupling. Each charge starts from its own lowest site, structure and spin, which a search of many sites, rebonded shapes and random moves had found in r²SCAN and HSE06, without strain and with an older build. HSE06 relaxed the atoms to 0.005 eV/Å without strain, and to 0.01 at each strain of the series. DD-r²SCAN, r²SCAN and HSEsol each moved the atoms again, without strain. Each method has its own lattice and elastic constants, and its cutoff's middle is 510 eV in HSE06, 570 eV in DD-r²SCAN, 570 eV in r²SCAN and 570 eV in HSEsol. DD-r²SCAN is a dielectric-dependent global hybrid on r²SCAN, whose 20.6% of exact exchange is the inverse of r²SCAN's optical permittivity. Each relaxed cell was searched for lower electronic states, with an open shell's net spin held. A strained one starts from the unstrained structure and magnetic order, so another form may come lower under strain. Dipoles come from the stress less the perfect supercell's, averaged over the defect's own symmetry. Charged formation energies have Kumagai and Oba's correction, with r²SCAN's static permittivity and its slope in the strain. Their dipoles take the band edge's own slope, in place of the program's estimated offset.", "known_error": "Against measurements, and as a share of their mean size, HSE06 missed the volumes of 12 dopants in Si, Ge, GaAs and diamond by 20% on average, the pressure shifts of 16 levels in Si, Ge, GaAs and InP by 19%, and the traceless dipoles of 6 defects in Si and diamond by 26%, with every clear sign right. Most of those levels' shifts are largely the band's own. No other host was checked, and so no oxide or nitride.", "definitions": "Strain and stress are positive in tension. The conventional cell's a lies along x and its b in the plane of x and y, and tensors are listed as xx, yy, zz, yz, xz and xy. The elastic dipole is minus the formation energy's slope in the strain, with the atoms' chemical potentials fixed. The relaxation volume is that energy's slope in the pressure, where 1 Å³ is 6.24 meV/GPa. It's the crystal's change of volume at a fixed number of sites. An atom's listed neighbours are only its nearest, and may leave out bonds that are over about a tenth longer. A charged defect's values depend on where its electrons go, and have the Fermi level tied to the valence band's top unless they name the conduction band. Where a strain splits either edge, dipoles and slopes take its mean, while the series takes the highest valence state and the lowest conduction one. Under biaxial strain the crystal is a film on the named plane with a free face, and under uniaxial stress a bar along the named direction with free sides, both by linear elasticity. The values hold only for the printed form and its copies under the host's symmetry. Any form on an unlike site or along an unlike bond wasn't strained, though it can lie close in energy and have slopes of the other sign.", "notes": ["By the search it can also take the charge -2, at which it wasn't strained.", "All the methods share a supercell and k-point that needn't have the host's symmetry. Where an unpaired electron has nearly equal orbitals to choose from, that can pick one or turn the dipole.", "r²SCAN has no value for the charge +1, since a carrier spread over the supercell."], "host_crystal": {"space_group": "P2_1/c", "a_b_c_Å": {"HSE06": [5.15, 5.197, 5.323], "DD-r²SCAN": [5.135, 5.199, 5.305], "r²SCAN": [5.153, 5.225, 5.33], "HSEsol": [5.11, 5.179, 5.268]}, "β_in_HSE06_degrees": 99.6, "volume_per_atom_Å3": {"HSE06": 11.71, "DD-r²SCAN": 11.65, "r²SCAN": 11.8, "HSEsol": 11.46}, "bulk_modulus_GPa": {"HSE06": 203, "DD-r²SCAN": 185, "r²SCAN": 176, "HSEsol": 183}, "elastic_constants_in_HSE06_GPa": {"C11": 344, "C12": 177, "C13": 107, "C15": 45, "C22": 393, "C23": 170, "C25": -6, "C33": 293, "C35": 1, "C44": 87, "C46": -10, "C55": 92, "C66": 130}, "band_gap_eV": {"HSE06": 5.3, "DD-r²SCAN": 6.02, "r²SCAN": 4.15, "HSEsol": 5.23}, "gap_under_pressure_meV_per_GPa": {"HSE06": -3.6, "DD-r²SCAN": 1.9, "r²SCAN": 0.8, "HSEsol": 6.7}, "dipole_to_add_per_unit_charge_for_the_conduction_band_in_HSE06_eV": [0.1, 3.7, -3.5, 0.0, -2.1, 0.0]}, "states": [{"charge": 1, "net_spin_μB": 1, "structure_in_HSE06": {"point_group_within_0.04_Å": "1", "in_words": "One Nb has 7 O at 1.89 to 2.26 Å, and lies on a site of Zr, which in the perfect crystal has 7 neighbours at a mean 2.15 Å. One Y has 7 O at 2.17 to 2.36 Å, and lies on a site of Zr, which in the perfect crystal has 7 neighbours at a mean 2.15 Å. The largest moments, in μB, are 0.76 on O.", "nearest_atoms_Å": ["Nb 1.45 -1.35 -0.19", "Y -1.44 1.35 0.20", "O -0.11 -0.32 -0.45", "O 0.33 -2.77 0.48", "O 0.76 -1.97 -2.04", "O 2.98 -2.40 -1.12", "O 2.09 0.11 1.16", "O 0.39 2.44 0.62", "O 2.56 -2.33 1.42", "O -2.18 2.85 -1.25", "O 2.55 0.20 -1.40", "O -2.60 2.87 1.48", "O -2.56 0.20 -1.46", "O -3.02 0.11 1.31", "O -0.58 0.55 2.25"]}, "Bader_charges_and_volumes_in_HSE06": "Nb +2.94 e and 8.9 Å³; Y +2.27 e and 11.6 Å³; the perfect host's O -1.36 e and 12.7 Å³; the perfect host's Zr +2.73 e and 9.8 Å³", "elastic_dipole_eV": {"HSE06": [3.1, 4.2, 4.4, -0.7, 0.6, 0.8], "DD-r²SCAN": [2.2, 4.5, 2.8, -0.6, 0.9, 1.1], "HSEsol": [1.2, 3.5, 1.1, -0.1, 0.9, 0.7]}, "relaxation_volume_Å3": {"HSE06": 3.0, "DD-r²SCAN": 2.0, "HSEsol": 0.8}, "relaxation_volume_with_the_Fermi_level_at_the_conduction_band_Å3": {"HSE06": 2.4, "DD-r²SCAN": 2.3, "HSEsol": 1.8}, "slopes_of_the_formation_energy": {"meV_per_%_of_biaxial_strain": {"(0 0 1)": {"HSE06": -29, "DD-r²SCAN": -36, "HSEsol": -32}}, "meV_per_%_of_strain_under_uniaxial_stress": {"[1 0 0]": {"HSE06": -5, "DD-r²SCAN": 4, "HSEsol": 9}}}}, {"charge": 0, "net_spin_μB": 0, "structure_in_HSE06": {"point_group_within_0.1_Å": "1", "in_words": "One Nb has 7 O at 1.88 to 2.27 Å, and lies on a site of Zr, which in the perfect crystal has 7 neighbours at a mean 2.15 Å. One Y has 7 O at 2.16 to 2.32 Å, and lies on a site of Zr, which in the perfect crystal has 7 neighbours at a mean 2.15 Å.", "nearest_atoms_Å": ["Nb 1.45 -1.34 -0.21", "Y -1.44 1.34 0.22", "O -0.09 -0.30 -0.52", "O 0.33 -2.74 0.47", "O 2.11 0.09 1.12", "O 2.98 -2.38 -1.13", "O 0.76 -1.97 -2.08", "O 0.38 2.45 0.57", "O 2.57 -2.34 1.42", "O -2.17 2.86 -1.26", "O -0.65 0.60 2.19", "O 2.56 0.22 -1.43", "O -3.08 0.14 1.26", "O -2.62 2.91 1.46", "O -2.55 0.21 -1.48"]}, "Bader_charges_and_volumes_in_HSE06": "Nb +2.93 e and 8.9 Å³; Y +2.27 e and 11.5 Å³", "elastic_dipole_eV": {"HSE06": [3.0, 2.9, 3.3, -0.3, 0.6, -2.3], "DD-r²SCAN": [2.7, 2.9, 2.6, -0.1, 0.7, -2.4], "r²SCAN": [2.8, 2.9, 2.6, -0.2, 0.7, -2.2], "HSEsol": [2.5, 2.7, 2.2, 0.0, 0.6, -2.2]}, "relaxation_volume_Å3": {"HSE06": 2.4, "DD-r²SCAN": 2.1, "r²SCAN": 2.3, "HSEsol": 1.9}, "slopes_of_the_formation_energy": {"meV_per_%_of_biaxial_strain": {"(0 0 1)": {"HSE06": -26, "DD-r²SCAN": -27, "r²SCAN": -28, "HSEsol": -28}}, "meV_per_%_of_strain_under_uniaxial_stress": {"[1 0 0]": {"HSE06": -11, "DD-r²SCAN": -10, "r²SCAN": -10, "HSEsol": -9}}}}, {"charge": -1, "net_spin_μB": 1, "structure_in_HSE06": {"point_group_within_0.04_Å": "1", "in_words": "One Y has 7 O at 2.17 to 2.36 Å, and lies on a site of Zr, which in the perfect crystal has 7 neighbours at a mean 2.15 Å. One Nb has 7 O at 2.00 to 2.27 Å, and lies on a site of Zr, which in the perfect crystal has 7 neighbours at a mean 2.15 Å. The largest moments, in μB, are 0.75 on Nb.", "nearest_atoms_Å": ["Y 1.24 -0.21 1.09", "Nb -1.23 0.21 -1.09", "O -0.64 0.85 0.72", "O 0.42 -0.95 -0.90", "O -0.03 1.66 -1.84", "O -1.86 -1.29 -2.51", "O 0.02 -1.83 1.87", "O -2.88 1.31 -0.13", "O -2.33 1.22 -2.72", "O 1.98 1.31 2.58", "O -2.33 -1.36 0.11", "O 2.88 -1.41 0.05", "O 2.42 1.37 -0.15", "O 2.42 -1.33 2.80"]}, "Bader_charges_and_volumes_in_HSE06": "Y +2.26 e and 11.5 Å³; Nb +2.56 e and 10.3 Å³", "elastic_dipole_eV": {"HSE06": [8.1, 5.0, 2.2, -0.4, -0.5, 0.3], "DD-r²SCAN": [8.9, 5.0, 3.3, -0.5, -0.6, 0.4], "r²SCAN": [8.1, 4.5, 2.8, -0.5, -0.6, 0.3], "HSEsol": [8.8, 4.4, 3.8, -0.5, -0.7, 0.3]}, "relaxation_volume_Å3": {"HSE06": 4.0, "DD-r²SCAN": 5.1, "r²SCAN": 4.8, "HSEsol": 5.4}, "relaxation_volume_with_the_Fermi_level_at_the_conduction_band_Å3": {"HSE06": 4.5, "DD-r²SCAN": 4.8, "r²SCAN": 4.7, "HSEsol": 4.4}, "slopes_of_the_formation_energy": {"meV_per_%_of_biaxial_strain": {"(0 0 1)": {"HSE06": -112, "DD-r²SCAN": -108, "r²SCAN": -99, "HSEsol": -97}}, "meV_per_%_of_strain_under_uniaxial_stress": {"[1 0 0]": {"HSE06": -61, "DD-r²SCAN": -69, "r²SCAN": -64, "HSEsol": -72}}}}], "levels": [{"transition": "(+1/0)", "above_the_valence_band_eV": {"HSE06": 0.36, "DD-r²SCAN": 0.77, "HSEsol": 0.3}, "growth_of_its_distance_from_the_valence_band_meV_per_GPa": {"HSE06": -4, "DD-r²SCAN": 1, "HSEsol": 7}, "growth_of_its_distance_from_the_conduction_band_meV_per_GPa": {"HSE06": 0, "DD-r²SCAN": 1, "HSEsol": 0}}, {"transition": "(0/-1)", "notes": ["These charges' lowest forms are different centres, on unlike sites, along unlike axes or with their parts exchanged. So this level and its shifts hold only if the defect can move from one to the other."], "above_the_valence_band_eV": {"HSE06": 4.05, "DD-r²SCAN": 4.39, "r²SCAN": 3.42, "HSEsol": 4.13}, "growth_of_its_distance_from_the_valence_band_meV_per_GPa": {"HSE06": 10, "DD-r²SCAN": 18, "r²SCAN": 16, "HSEsol": 22}, "growth_of_its_distance_from_the_conduction_band_meV_per_GPa": {"HSE06": -13, "DD-r²SCAN": -16, "r²SCAN": -15, "HSEsol": -16}}], "agreement_of_the_methods": "Each of the defect's volumes and slopes has 3 to 4 methods. Of the 14 that aren't close to zero, they differ on the sign of 2 (the uniaxial slope for the charge +1 on [1 0 0] and the shift of (+1/0) from the valence band), and their range is a median 21% of the largest size. They differ on the order of the charges' volumes.", "series_in_HSE06": {"hydrostatic_pressure": {"volume_change_%": [-1.5, 0.0, 1.5], "pressure_GPa": [2.91, 0.0, -3.05], "band_gap_eV": [5.294, 5.296, 5.311], "charge_+1": {"change_in_formation_energy_meV": [39, 0, -69], "the_same_at_the_conduction_band_meV": [37, 0, -54], "mean_distance_from_Nb_to_its_5_nearest_O_Å": [2.009, 2.01, 2.01], "mean_distance_from_Y_to_its_7_nearest_O_Å": [2.258, 2.268, 2.28]}, "charge_0": {"change_in_formation_energy_meV": [40, 0, -48], "mean_distance_from_Nb_to_its_5_nearest_O_Å": [2.005, 2.004, 2.004], "mean_distance_from_Y_to_its_7_nearest_O_Å": [2.252, 2.263, 2.275]}, "charge_-1": {"change_in_formation_energy_meV": [83, 0, -70], "mean_distance_from_Y_to_its_7_nearest_O_Å": [2.254, 2.265, 2.276], "mean_distance_from_Nb_to_its_6_nearest_O_Å": [2.098, 2.104, 2.111]}, "(+1/0)_above_the_valence_band_eV": [0.358, 0.358, 0.378], "(0/-1)_between_different_centres_above_the_valence_band_eV": [4.098, 4.055, 4.033]}, "biaxial_strain_on_(0 0 1)": {"strain_%": [-2.0, -1.0, 0.0, 1.0, 2.0], "stress_GPa": [-8.19, -4.09, 0.0, 3.97, 7.74], "volume_change_per_unit_strain": 1.05, "band_gap_eV": [5.553, 5.396, 5.296, 5.226, 5.17], "rise_of_the_valence_top_beyond_its_mean_slope_meV": [-42, -12, 0, -10, -36], "charge_+1": {"change_in_formation_energy_meV": [4, 15, 0, -40, -98], "the_same_at_the_conduction_band_meV": [261, 115, 0, -110, -224], "mean_distance_from_Nb_to_its_5_nearest_O_Å": [1.991, 2.001, 2.01, 2.017, 2.023], "mean_distance_from_Y_to_its_7_nearest_O_Å": [2.252, 2.26, 2.268, 2.278, 2.287]}, "charge_0": {"change_in_formation_energy_meV": [33, 23, 0, -30, -65], "mean_distance_from_Nb_to_its_5_nearest_O_Å": [1.986, 1.996, 2.004, 2.011, 2.016], "mean_distance_from_Y_to_its_7_nearest_O_Å": [2.246, 2.254, 2.263, 2.272, 2.282]}, "charge_-1": {"change_in_formation_energy_meV": [237, 119, 0, -107, -203], "mean_distance_from_Y_to_its_7_nearest_O_Å": [2.25, 2.256, 2.265, 2.274, 2.283], "mean_distance_from_Nb_to_its_6_nearest_O_Å": [2.091, 2.097, 2.104, 2.111, 2.118]}, "(+1/0)_above_the_valence_band_eV": [0.386, 0.366, 0.358, 0.367, 0.39], "(0/-1)_between_different_centres_above_the_valence_band_eV": [4.258, 4.15, 4.055, 3.978, 3.917]}, "uniaxial_stress_along_[1 0 0]": {"strain_%": [-1.0, 0.0, 1.0], "stress_GPa": [-2.3, 0.0, 2.43], "volume_change_per_unit_strain": 0.47, "band_gap_eV": [5.296, 5.296, 5.285], "charge_+1": {"change_in_formation_energy_meV": [1, 0, -11], "the_same_at_the_conduction_band_meV": [1, 0, -22], "mean_distance_from_Nb_to_its_5_nearest_O_Å": [2.009, 2.01, 2.01], "mean_distance_from_Y_to_its_7_nearest_O_Å": [2.266, 2.268, 2.271]}, "charge_0": {"change_in_formation_energy_meV": [10, 0, -12], "mean_distance_from_Nb_to_its_5_nearest_O_Å": [2.004, 2.004, 2.005], "mean_distance_from_Y_to_its_7_nearest_O_Å": [2.26, 2.263, 2.266]}, "charge_-1": {"change_in_formation_energy_meV": [60, 0, -62], "mean_distance_from_Y_to_its_7_nearest_O_Å": [2.262, 2.265, 2.267], "mean_distance_from_Nb_to_its_6_nearest_O_Å": [2.102, 2.104, 2.106]}, "(+1/0)_above_the_valence_band_eV": [0.366, 0.358, 0.356], "(0/-1)_between_different_centres_above_the_valence_band_eV": [4.106, 4.055, 4.005]}}, "run_times": ["HSE06 relaxation and search for lower states of the perfect supercell, in the DFT code (144 atoms): 37 s on one H200.", "HSE06 relaxation and search for lower states, in the DFT code, 3 runs (144 atoms): 34 to 47 s each on one H100.", "HSE06 relaxations and searches for lower states under strain of the perfect supercell, in the DFT code, 2 runs (144 atoms): 54 to 107 s each on one H100.", "HSE06 relaxations and searches for lower states under strain of the perfect supercell, in the DFT code (144 atoms): 51 s on one H200.", "HSE06 relaxations and searches for lower states under strain, in the DFT code, 3 runs (144 atoms): 212 to 321 s each on one H100.", "DD-r²SCAN relaxation and search for lower states of the perfect supercell, in the DFT code (144 atoms): 49 s on one H200.", "DD-r²SCAN relaxation and search for lower states, in the DFT code, 3 runs (144 atoms): 44 to 94 s each on one H100.", "r²SCAN relaxation and search for lower states of the perfect supercell, in the DFT code (144 atoms): 147 s on 8 vCPUs (AMD EPYC).", "r²SCAN relaxation and search for lower states, in the DFT code, 3 runs (144 atoms): 266 to 457 s each on 8 vCPUs (AMD EPYC 9755).", "HSEsol relaxation and search for lower states of the perfect supercell, in the DFT code (144 atoms): 46 s on one H200.", "HSEsol relaxation and search for lower states, in the DFT code, 3 runs (144 atoms): 46 to 73 s each on one H100."]}